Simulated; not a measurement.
{"series": "On δ-ZnCl₂(100), one Zn atom takes one N₂H₄ after another", "what_changes": "their number", "about": "These values are gathered from the members' own records, and the series may have further members that aren't given here. A pair of members is compared in the methods that have both. The methods disagree on it if two put it in opposite orders, each by more than any stated margin, and it's otherwise too close to tell if one is within that margin. Signs are counted likewise. A percentage is null where the mean size is within the margin. Agreement between methods doesn't show that they're right.", "quantities": [{"quantity": "the energy to take up the last ligand, in eV", "methods_and_checks": ["A model of a step in thermal atomic layer etching. Materials and reagents are varied systematically, so this pair needn't be a known or workable etch. Each value is the energy of its equation's right side less the left, so a large positive one is a very unfavourable step. What isn't in square brackets is a gas. Each gas is the one written molecule, though some would condense or form dimers, as those of Al and Ga do strongly. Plane-wave PAW DFT, with no zero-point terms. Learned potentials proposed the structures, r²SCAN+rVV10 converged them, and any other method is a single point on those. RPBE has no dispersion term, so can put a state that dispersion binds, as it does a large adsorbed molecule, far too high. This sort of step hasn't been checked against measurements on surfaces. With two or more ligands on the atom, one search alone can miss a far lower form. "], "members": [{"member": "1", "note": "[surface] + N₂H₄ → [Zn with 1 N₂H₄].", "r²SCAN+rVV10": -0.93, "HSE06-D3(BJ)": -0.82, "rev-vdW-DF2": -0.81, "RPBE": -0.28, "ωB97M-V": -0.87}, {"member": "2", "note": "[Zn with 1 N₂H₄] + N₂H₄ → [Zn with 2 N₂H₄]. With 2 N₂H₄, the Zn atom has moved 2.5 Å from its site, and is already partly removed.", "r²SCAN+rVV10": -1.41, "HSE06-D3(BJ)": -1.28, "rev-vdW-DF2": -1.33, "RPBE": -0.51, "ωB97M-V": -1.38}], "agreement": {"margin": 0.03, "all methods but RPBE": {"on_each_member's_sign": {"agree": 2, "disagree": 0}, "on_each_pair's_order": {"agree": 1, "disagree": 0}}, "all methods": {"on_each_member's_sign": {"agree": 2, "disagree": 0}, "on_each_pair's_order": {"agree": 1, "disagree": 0}}, "HSE06-D3(BJ) against r²SCAN+rVV10": {"on_each_member's_sign": {"agree": 2, "disagree": 0}, "on_each_pair's_order": {"agree": 1, "disagree": 0}, "mean_difference": 0.12, "mean_absolute_difference_as_percent_of_the_mean_size": 10.3, "mean_absolute_difference_in_changes_between_members_as_percent_of_their_mean_size": 4.2}, "rev-vdW-DF2 against r²SCAN+rVV10": {"on_each_member's_sign": {"agree": 2, "disagree": 0}, "on_each_pair's_order": {"agree": 1, "disagree": 0}, "mean_difference": 0.1, "mean_absolute_difference_as_percent_of_the_mean_size": 8.5, "mean_absolute_difference_in_changes_between_members_as_percent_of_their_mean_size": 8.3}, "ωB97M-V against r²SCAN+rVV10": {"on_each_member's_sign": {"agree": 2, "disagree": 0}, "on_each_pair's_order": {"agree": 1, "disagree": 0}, "mean_difference": 0.045, "mean_absolute_difference_as_percent_of_the_mean_size": 3.8, "mean_absolute_difference_in_changes_between_members_as_percent_of_their_mean_size": 6.3}, "RPBE against r²SCAN+rVV10": {"on_each_member's_sign": {"agree": 2, "disagree": 0}, "on_each_pair's_order": {"agree": 1, "disagree": 0}, "mean_difference": 0.775, "mean_absolute_difference_as_percent_of_the_mean_size": 66.2, "mean_absolute_difference_in_changes_between_members_as_percent_of_their_mean_size": 52.1}}}, {"quantity": "the energy for the atom to leave with its ligands, in eV", "methods_and_checks": ["A model of a step in thermal atomic layer etching. Materials and reagents are varied systematically, so this pair needn't be a known or workable etch. Each value is the energy of its equation's right side less the left, so a large positive one is a very unfavourable step. What isn't in square brackets is a gas. Each gas is the one written molecule, though some would condense or form dimers, as those of Al and Ga do strongly. Plane-wave PAW DFT, with no zero-point terms. Learned potentials proposed the structures, r²SCAN+rVV10 converged them, and any other method is a single point on those. RPBE has no dispersion term, so can put a state that dispersion binds, as it does a large adsorbed molecule, far too high. This sort of step hasn't been checked against measurements on surfaces. With two or more ligands on the atom, one search alone can miss a far lower form. "], "members": [{"member": "1", "note": "[Zn with 1 N₂H₄] → [vacancy] + ZnCl₂(N₂H₄). In r²SCAN+rVV10 the vacancy can heal by 0.8 eV.", "r²SCAN+rVV10": 2.42, "HSE06-D3(BJ)": 2.43, "rev-vdW-DF2": 2.11, "RPBE": 0.79, "ωB97M-V": 2.37}, {"member": "2", "note": "[Zn with 2 N₂H₄] → [vacancy] + ZnCl₂(N₂H₄)₂. With 2 N₂H₄, the Zn atom has moved 2.5 Å from its site, and is already partly removed. In r²SCAN+rVV10 the vacancy can heal by 0.8 eV.", "r²SCAN+rVV10": 2.76, "HSE06-D3(BJ)": 2.72, "rev-vdW-DF2": 2.52, "RPBE": 0.73, "ωB97M-V": 2.75}], "agreement": {"margin": 0.03, "all methods but RPBE": {"on_each_member's_sign": {"agree": 2, "disagree": 0}, "on_each_pair's_order": {"agree": 1, "disagree": 0}}, "all methods": {"on_each_member's_sign": {"agree": 2, "disagree": 0}, "on_each_pair's_order": {"agree": 0, "disagree": 1}}, "HSE06-D3(BJ) against r²SCAN+rVV10": {"on_each_member's_sign": {"agree": 2, "disagree": 0}, "on_each_pair's_order": {"agree": 1, "disagree": 0}, "mean_difference": -0.015, "mean_absolute_difference_as_percent_of_the_mean_size": 1.0, "mean_absolute_difference_in_changes_between_members_as_percent_of_their_mean_size": 14.7}, "rev-vdW-DF2 against r²SCAN+rVV10": {"on_each_member's_sign": {"agree": 2, "disagree": 0}, "on_each_pair's_order": {"agree": 1, "disagree": 0}, "mean_difference": -0.275, "mean_absolute_difference_as_percent_of_the_mean_size": 10.6, "mean_absolute_difference_in_changes_between_members_as_percent_of_their_mean_size": 20.6}, "ωB97M-V against r²SCAN+rVV10": {"on_each_member's_sign": {"agree": 2, "disagree": 0}, "on_each_pair's_order": {"agree": 1, "disagree": 0}, "mean_difference": -0.03, "mean_absolute_difference_as_percent_of_the_mean_size": 1.2, "mean_absolute_difference_in_changes_between_members_as_percent_of_their_mean_size": 11.8}, "RPBE against r²SCAN+rVV10": {"on_each_member's_sign": {"agree": 2, "disagree": 0}, "on_each_pair's_order": {"agree": 0, "disagree": 1}, "mean_difference": -1.83, "mean_absolute_difference_as_percent_of_the_mean_size": 70.7, "mean_absolute_difference_in_changes_between_members_as_percent_of_their_mean_size": 117.6}}}, {"quantity": "the energy of the whole removal from this site, in eV", "methods_and_checks": ["A model of a step in thermal atomic layer etching. Materials and reagents are varied systematically, so this pair needn't be a known or workable etch. Each value is the energy of its equation's right side less the left, so a large positive one is a very unfavourable step. What isn't in square brackets is a gas. Each gas is the one written molecule, though some would condense or form dimers, as those of Al and Ga do strongly. Plane-wave PAW DFT, with no zero-point terms. Learned potentials proposed the structures, r²SCAN+rVV10 converged them, and any other method is a single point on those. RPBE has no dispersion term, so can put a state that dispersion binds, as it does a large adsorbed molecule, far too high. This sort of step hasn't been checked against measurements on surfaces. With two or more ligands on the atom, one search alone can miss a far lower form. "], "members": [{"member": "1", "note": "[surface] + N₂H₄ → [vacancy] + ZnCl₂(N₂H₄). In r²SCAN+rVV10 the vacancy can heal by 0.8 eV.", "r²SCAN+rVV10": 1.49, "HSE06-D3(BJ)": 1.6, "rev-vdW-DF2": 1.3, "RPBE": 0.51, "ωB97M-V": 1.51}, {"member": "2", "note": "[surface] + 2 N₂H₄ → [vacancy] + ZnCl₂(N₂H₄)₂. In r²SCAN+rVV10 the vacancy can heal by 0.8 eV.", "r²SCAN+rVV10": 0.42, "HSE06-D3(BJ)": 0.62, "rev-vdW-DF2": 0.38, "RPBE": -0.06, "ωB97M-V": 0.5}], "agreement": {"margin": 0.03, "all methods but RPBE": {"on_each_member's_sign": {"agree": 2, "disagree": 0}, "on_each_pair's_order": {"agree": 1, "disagree": 0}}, "all methods": {"on_each_member's_sign": {"agree": 1, "disagree": 1}, "on_each_pair's_order": {"agree": 1, "disagree": 0}}, "HSE06-D3(BJ) against r²SCAN+rVV10": {"on_each_member's_sign": {"agree": 2, "disagree": 0}, "on_each_pair's_order": {"agree": 1, "disagree": 0}, "mean_difference": 0.155, "mean_absolute_difference_as_percent_of_the_mean_size": 16.2, "mean_absolute_difference_in_changes_between_members_as_percent_of_their_mean_size": 8.4}, "rev-vdW-DF2 against r²SCAN+rVV10": {"on_each_member's_sign": {"agree": 2, "disagree": 0}, "on_each_pair's_order": {"agree": 1, "disagree": 0}, "mean_difference": -0.115, "mean_absolute_difference_as_percent_of_the_mean_size": 12.0, "mean_absolute_difference_in_changes_between_members_as_percent_of_their_mean_size": 14.0}, "ωB97M-V against r²SCAN+rVV10": {"on_each_member's_sign": {"agree": 2, "disagree": 0}, "on_each_pair's_order": {"agree": 1, "disagree": 0}, "mean_difference": 0.05, "mean_absolute_difference_as_percent_of_the_mean_size": 5.2, "mean_absolute_difference_in_changes_between_members_as_percent_of_their_mean_size": 5.6}, "RPBE against r²SCAN+rVV10": {"on_each_member's_sign": {"agree": 1, "disagree": 1}, "on_each_pair's_order": {"agree": 1, "disagree": 0}, "mean_difference": -0.73, "mean_absolute_difference_as_percent_of_the_mean_size": 76.4, "mean_absolute_difference_in_changes_between_members_as_percent_of_their_mean_size": 46.7}}}, {"quantity": "the energy of the whole removal from the bulk crystal, in eV", "methods_and_checks": ["A model of a step in thermal atomic layer etching. Materials and reagents are varied systematically, so this pair needn't be a known or workable etch. Each value is the energy of its equation's right side less the left, so a large positive one is a very unfavourable step. What isn't in square brackets is a gas. Each gas is the one written molecule, though some would condense or form dimers, as those of Al and Ga do strongly. Plane-wave PAW DFT, with no zero-point terms. Learned potentials proposed the structures, r²SCAN+rVV10 converged them, and any other method is a single point on those. RPBE has no dispersion term, so can put a state that dispersion binds, as it does a large adsorbed molecule, far too high. This sort of step hasn't been checked against measurements on surfaces. With two or more ligands on the atom, one search alone can miss a far lower form. "], "members": [{"member": "1", "note": "[Zn's share of the crystal] + N₂H₄ → ZnCl₂(N₂H₄).", "r²SCAN+rVV10": 0.52, "HSE06-D3(BJ)": 0.6, "rev-vdW-DF2": 0.39, "RPBE": -0.22, "ωB97M-V": 0.55}, {"member": "2", "note": "[Zn's share of the crystal] + 2 N₂H₄ → ZnCl₂(N₂H₄)₂.", "r²SCAN+rVV10": -0.55, "HSE06-D3(BJ)": -0.38, "rev-vdW-DF2": -0.54, "RPBE": -0.79, "ωB97M-V": -0.46}], "agreement": {"margin": 0.03, "all methods but RPBE": {"on_each_member's_sign": {"agree": 2, "disagree": 0}, "on_each_pair's_order": {"agree": 1, "disagree": 0}}, "all methods": {"on_each_member's_sign": {"agree": 1, "disagree": 1}, "on_each_pair's_order": {"agree": 1, "disagree": 0}}, "HSE06-D3(BJ) against r²SCAN+rVV10": {"on_each_member's_sign": {"agree": 2, "disagree": 0}, "on_each_pair's_order": {"agree": 1, "disagree": 0}, "mean_difference": 0.125, "mean_absolute_difference_as_percent_of_the_mean_size": 23.4, "mean_absolute_difference_in_changes_between_members_as_percent_of_their_mean_size": 8.4}, "rev-vdW-DF2 against r²SCAN+rVV10": {"on_each_member's_sign": {"agree": 2, "disagree": 0}, "on_each_pair's_order": {"agree": 1, "disagree": 0}, "mean_difference": -0.06, "mean_absolute_difference_as_percent_of_the_mean_size": 13.1, "mean_absolute_difference_in_changes_between_members_as_percent_of_their_mean_size": 13.1}, "ωB97M-V against r²SCAN+rVV10": {"on_each_member's_sign": {"agree": 2, "disagree": 0}, "on_each_pair's_order": {"agree": 1, "disagree": 0}, "mean_difference": 0.06, "mean_absolute_difference_as_percent_of_the_mean_size": 11.2, "mean_absolute_difference_in_changes_between_members_as_percent_of_their_mean_size": 5.6}, "RPBE against r²SCAN+rVV10": {"on_each_member's_sign": {"agree": 1, "disagree": 1}, "on_each_pair's_order": {"agree": 1, "disagree": 0}, "mean_difference": -0.49, "mean_absolute_difference_as_percent_of_the_mean_size": 91.6, "mean_absolute_difference_in_changes_between_members_as_percent_of_their_mean_size": 46.7}}}]}